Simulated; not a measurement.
{"material": "Cmcm ScSi(111) on I4₁/amd ZrSiO₄(110)", "family": "metals on semiconductors and insulators", "design": {"substrate": "ZrSiO4", "film": "ScSi", "fit": 1}, "method": "One abrupt interface between two stoichiometric slabs in vacuum, at 0 K, with the film strained to the substrate. Indices are on the axes of each space group's standard setting. Each crystal was relaxed beforehand in r²SCAN+rVV10 in VASP. The learned potential PET-MAD ranked its faces and endings, and with D3 chose the arrangement, and but for magnetic metals and some other magnets set the film's thinning and inner displacements and each slab's far face, which DFT holds as they are. r²SCAN+rVV10 in our DFT code (PAW, 480 eV, dipole correction) relaxed up to 6 Å on each side of the interface, and the same atoms of each slab alone, for up to three pairs of endings. The values are those of the pair with the highest work of separation less the cost of its two cuts, which is the potential's less what the bare slabs gain in DFT. Band edges are those of the unstrained bulk crystals in HSE06, plus any spin–orbit shift from r²SCAN in VASP, lined up by the atoms' potentials in each slab's middle, and followed to the interface along any field there.", "check_against_measurements": {"summary": "The barriers were compared with published measurements on 249 pairs, whatever face was measured and with a pair's two barriers related by its measured gap, and were 0.45 eV off for electrons and 0.53 for holes (root mean square), with the largest misses on wide gaps. Their differences between two substrates under one metal beat predicting none, though for electrons only narrowly without the gaps of over 5 eV, but those between two metals on one substrate didn't: they were 0.44 eV off against 0.38, though 70% of those measured at 0.2 eV or more had the right sign. The works were compared with those of 62 pairs, mostly from liquid drops on ceramics or glass and then raised by 28% (the median by which the solid metals' calculated surface energies exceed their liquids' measured surface tensions), and were 0.76 J/m² too high on average, most of all on nitrides, SiC and diamond, and their differences were worse than predicting none (1.04 against 0.54 J/m²). The dipole is unchecked. Where two metals' barriers were calculated to differ by 0.65 eV or more, the measured difference was typically a third of that, so a ranking of metals is the calculation's, and may not hold in real contacts. The 25 electron barriers that were calculated at 0.6 eV or less, with 1.5 eV or more for holes, were 0.5 eV too low on average. About a fifth of the library was added after this comparison: most of its magnets, ordered alloys and semimetals, every crystal of over 24 atoms, and those with Pr, Nd or a noble gas. Eleven electron barriers with those metals, seven of them Cr's, were then 0.77 eV off, or 0.43 without Cr on BN, which was 2.2 eV too low. Three more were stopped unfinished.", "properties": {"electron barrier": {"bar": "missed, with an error in a change of substrate of 0.63 eV, against a bar of 0.40 and 1.31 for predicting no change", "least_change_taken_as_resolved": "0.65 eV"}, "hole barrier": {"bar": "missed, with an error in a change of substrate of 0.80 eV, against a bar of 0.40 and 1.71 for predicting no change", "least_change_taken_as_resolved": "0.8 eV"}}, "failed": {"a barrier's change between two metals on one substrate": "an error of 0.44 eV, against a bar of 0.40 and 0.38 for predicting no change", "work of separation": "an error in a change of 1.04 J/m², against a bar of 0.45 and 0.54 for predicting no change"}}, "known_limit": "Against measurements of liquid metals on crystals with a gap, this method's works of separation did worse than predicting no change. They are those of ideal, clean faces, and can be many times the measured ones, above all on diamond, SiC and nitrides.", "warnings": ["Nothing tests how far the two crystals would react in time, or whether this interface could be grown. Other faces, endings or oxygen contents can give very different values."], "substrate": {"formula": "ZrSiO4", "space_group": "I4_1/amd", "lattice_lengths_A": [6.605, 6.605, 5.99], "face": "(110)", "cells_in_the_ending": 1, "outer_planes_before_relaxing": "O₂, ZrSi at 0.9 Å, O₂ at 1.7 Å, O₂ at 2.3 Å", "on_the_relaxed_bare_face": "each element's outermost atom lies at a depth of 0.0 Å for O, 0.8 Å for Si and 1.0 Å for Zr", "hse06_gap_eV": 6.49, "r2scan_rvv10_gap_without_spin_orbit_coupling_eV": 5.27, "spin_orbit_coupling_included": true, "bare_ionisation_energy_eV": 9.27, "bare_electron_affinity_eV": 2.78}, "film": {"formula": "ScSi", "space_group": "Cmcm", "lattice_lengths_A": [3.986, 9.885, 3.663], "face": "(111)", "cells_in_the_ending": 1, "outer_planes_before_relaxing": "ScSi, ScSi at 0.8 Å, ScSi at 2.7 Å", "on_the_relaxed_bare_face": "each element's outermost atom lies at a depth of 0.0 Å for Si and 0.3 Å for Sc", "note": "The lattice lengths are the unstrained crystal's, and the bare levels the strained film's.", "bare_work_function_eV": 4.09}, "fit": "3 cells of ScSi(111) on 3 of ZrSiO₄(110), with [10-1] along [1-1-1], in 83.9 Å² and 204 atoms; the film is strained by +2.8% and −1.9% in the plane and +0.2% along its normal", "values": {"electron_barrier_eV": 1.29, "hole_barrier_eV": 5.2, "work_of_separation_J_per_m2": 1.05, "shortest_distance_across_A": 1.85, "interface_dipole_eV": 0.03}, "standard_errors": {}, "definitions": {"electron_barrier_eV": "The substrate's conduction edge less the Fermi level.", "hole_barrier_eV": "The Fermi level less the substrate's valence edge.", "work_of_separation_J_per_m2": "The energy to part the interface into two relaxed slabs, with the film still strained.", "shortest_distance_across_A": "The shortest distance between an atom of the substrate and one of the film.", "interface_dipole_eV": "How far joining raises the film's levels against the substrate's, from where a common vacuum level puts them."}, "search": ["the learned potential PET-MAD, with D3's dispersion, relaxed 32 placings, and has a work of separation of 1.36 J/m² for this one", "ZrSiO₄ ends, before relaxing and in one cell of its face, in O₂, ZrSi at 0.9 Å, O₂ at 1.7 Å, O₂ at 2.3 Å", "ScSi ends, before relaxing and in one cell of its face, in ScSi, ScSi at 0.8 Å, ScSi at 2.7 Å"], "other_endings": [], "bonding": "shortest distance across 1.85 Å (Si–O, the film's atom first); contacts within 1.17 times their covalent radii and 0.7 Å of both atoms' shortest: Si–O 1.2 per nm² at 1.85 Å, Sc–O 9.5 per nm² at 2.08–2.54 Å, Si–Zr 2.4 per nm² at 2.75–3.14 Å, Sc–Si 1.2 per nm² at 3.18 Å", "structure": {"cell_A": [[5.548, 0.0, 0.0], [-1.398, 15.127, 0.0], [0.0, 0.0, 44.8]], "symbols": "O O Zr Si O O O O Zr Si O O O O Zr Si O O O O Zr Si O O O O Zr Si O O O O Zr Si O O O O Zr Si O O O O Zr Si O O O O Zr Si O O O O Zr Si O O O O Zr Si O O O O Zr Si O O O O Zr Si O O O O Zr Si O O O O Zr Si O O O O Zr Si O O O O Zr Si O O O O Zr Si O O O O Zr Si O O O O Zr Si O O O O Zr Si O O O O Zr Si O O O O Zr Si O O O O Zr Si O O Si Sc Sc Si Si Sc Sc Si Si Sc Sc Si Si Sc Sc Si Si Sc Sc Si Si Sc Sc Si Si Sc Sc Si Si Sc Sc Si Si Sc Sc Si Si Sc Sc Si Si Sc Sc Si Si Sc Sc Si Si Sc Sc Si Si Sc Sc Si Si Sc Sc Si", "substrate_atoms": 144, "positions_from_the_learned_potential_A": [[4.2, 1.09, 6.87], [4.6, 3.94, 6.85], [0.46, 5.04, 7.9], [4.39, 2.52, 7.66], [3.04, 2.24, 8.6], [0.18, 2.82, 8.61], [1.32, 0.42, 9.3], [1.9, 4.63, 9.31], [1.62, 2.52, 10.13], [3.23, 5.04, 10.16], [5.41, 1.36, 11.02], [3.37, 3.68, 11.01], [0.6, 3.68, 11.61], [2.64, 1.36, 11.61], [4.39, 2.52, 12.48], [0.46, 5.04, 12.48], [4.7, 4.6, 13.34], [4.08, 0.44, 13.34], [2.92, 2.96, 13.95], [0.31, 2.08, 13.95], [3.23, 5.04, 14.81], [1.62, 2.52, 14.81], [1.47, 3.89, 15.67], [1.76, 1.15, 15.67], [4.54, 1.15, 16.28], [4.24, 3.89, 16.28], [2.77, 0.0, 17.15], [4.39, 2.52, 17.15], [3.09, 2.08, 18.01], [0.15, 2.96, 18.01], [1.3, 0.44, 18.62], [1.93, 4.6, 18.62], [1.62, 2.52, 19.48], [3.23, 5.04, 19.48], [5.41, 1.35, 20.39], [3.4, 3.68, 20.37], [0.66, 3.64, 21.02], [2.61, 1.39, 21.02], [4.41, 2.55, 21.81], [0.5, 5.03, 21.84], [4.75, 4.54, 22.68], [4.06, 0.5, 22.72], [2.99, 3.01, 23.36], [0.48, 1.96, 23.62], [4.08, 15.0, 24.05], [1.79, 2.58, 24.36], [1.65, 3.98, 25.19], [2.48, 1.57, 25.49], [1.88, 6.14, 6.87], [2.28, 8.98, 6.85], [3.69, 10.08, 7.9], [2.08, 7.56, 7.66], [0.72, 7.28, 8.6], [3.42, 7.86, 8.61], [4.55, 5.46, 9.3], [-0.41, 9.67, 9.31], [4.85, 7.56, 10.13], [0.92, 10.09, 10.16], [3.1, 6.4, 11.02], [1.06, 8.72, 11.01], [3.83, 8.72, 11.61], [0.32, 6.41, 11.61], [2.08, 7.56, 12.48], [3.69, 10.08, 12.48], [2.39, 9.65, 13.34], [1.76, 5.48, 13.34], [0.61, 8.0, 13.95], [3.55, 7.12, 13.95], [0.92, 10.08, 14.81], [4.85, 7.56, 14.81], [4.7, 8.93, 15.67], [-0.55, 6.2, 15.67], [2.22, 6.2, 16.28], [1.93, 8.93, 16.28], [0.46, 5.04, 17.15], [2.08, 7.56, 17.15], [0.77, 7.12, 18.01], [3.38, 8.0, 18.01], [4.54, 5.48, 18.62], [-0.39, 9.65, 18.62], [4.85, 7.56, 19.48], [0.92, 10.08, 19.48], [3.1, 6.39, 20.38], [1.06, 8.72, 20.36], [3.82, 8.72, 21.0], [0.32, 6.39, 20.99], [2.08, 7.57, 21.8], [3.62, 10.09, 21.83], [2.33, 9.67, 22.7], [1.77, 5.5, 22.73], [0.62, 8.05, 23.26], [3.56, 7.11, 23.32], [3.29, 5.09, 24.11], [-0.62, 7.47, 24.13], [-0.78, 8.77, 25.08], [-0.26, 6.03, 24.74], [-0.44, 11.18, 6.87], [-0.03, 14.02, 6.85], [1.37, 15.12, 7.9], [-0.24, 12.6, 7.66], [3.96, 12.32, 8.6], [1.1, 12.9, 8.61], [2.24, 10.5, 9.3], [2.82, 14.71, 9.31], [2.53, 12.61, 10.13], [5.55, 0.0, 10.16], [0.78, 11.45, 11.02], [-1.26, 13.76, 11.01], [1.52, 13.76, 11.61], [3.55, 11.45, 11.61], [-0.24, 12.61, 12.48], [1.38, 15.13, 12.48], [0.07, 14.69, 13.34], [-0.55, 10.52, 13.34], [3.84, 13.04, 13.95], [1.23, 12.17, 13.95], [-1.4, 15.13, 14.81], [2.53, 12.61, 14.81], [2.39, 13.97, 15.67], [2.68, 11.24, 15.67], [-0.09, 11.24, 16.28], [-0.39, 13.97, 16.28], [3.69, 10.08, 17.15], [-0.24, 12.61, 17.15], [4.0, 12.17, 18.01], [1.06, 13.04, 18.01], [2.22, 10.52, 18.62], [2.85, 14.69, 18.62], [2.53, 12.61, 19.48], [-1.4, 15.13, 19.48], [0.77, 11.44, 20.38], [-1.26, 13.79, 20.4], [1.51, 13.77, 21.0], [3.53, 11.46, 20.97], [-0.26, 12.58, 21.8], [2.76, 0.01, 21.85], [0.13, 14.66, 22.8], [-0.65, 10.54, 22.73], [3.78, 12.96, 23.36], [1.12, 12.21, 23.34], [0.76, 10.08, 24.11], [2.43, 12.59, 24.24], [2.4, 14.03, 25.04], [2.41, 11.15, 25.03], [1.21, 5.57, 37.95], [4.05, 6.14, 37.65], [-0.11, 3.16, 37.12], [2.63, 3.8, 37.11], [3.84, 4.89, 35.27], [1.07, 5.47, 35.15], [2.38, 2.5, 34.57], [5.15, 3.05, 34.41], [0.83, 4.21, 32.71], [3.57, 4.78, 32.56], [4.93, 1.79, 31.97], [2.13, 2.36, 31.82], [3.29, 3.54, 30.07], [0.51, 4.07, 29.92], [3.28, 6.15, 29.37], [4.52, 1.66, 29.22], [0.1, 2.71, 27.46], [2.93, 3.41, 27.23], [0.4, 5.37, 26.56], [3.16, 6.09, 26.7], [2.59, 10.61, 37.95], [-0.12, 11.18, 37.65], [1.27, 8.21, 37.12], [4.01, 8.85, 37.11], [-0.33, 9.94, 35.27], [2.45, 10.52, 35.15], [3.76, 7.54, 34.57], [0.98, 8.09, 34.41], [2.21, 9.25, 32.71], [-0.59, 9.82, 32.56], [0.76, 6.83, 31.97], [3.51, 7.41, 31.82], [-0.78, 8.53, 30.08], [1.99, 9.12, 29.97], [-0.8, 11.17, 29.42], [0.52, 6.72, 29.18], [1.79, 7.88, 27.43], [4.64, 8.53, 27.19], [2.0, 10.61, 26.98], [-0.66, 11.22, 26.69], [5.37, 0.53, 37.95], [2.66, 1.1, 37.65], [2.65, 13.25, 37.12], [-0.15, 13.89, 37.11], [1.06, 14.98, 35.27], [5.23, 0.43, 35.15], [-0.4, 12.58, 34.57], [2.36, 13.13, 34.41], [3.59, 14.29, 32.71], [0.79, 14.87, 32.56], [2.15, 11.88, 31.97], [-0.66, 12.45, 31.82], [0.61, 13.63, 30.18], [3.37, 14.19, 30.0], [1.77, 1.1, 29.33], [1.99, 11.78, 29.35], [3.3, 12.87, 27.66], [0.45, 13.47, 27.53], [4.08, 0.32, 26.82], [1.24, 0.77, 26.56]], "relaxed_positions_A": [[4.2, 1.09, 6.87], [4.6, 3.94, 6.85], [0.46, 5.04, 7.9], [4.39, 2.52, 7.66], [3.04, 2.24, 8.6], [0.18, 2.82, 8.61], [1.32, 0.42, 9.3], [1.9, 4.63, 9.31], [1.62, 2.52, 10.13], [3.23, 5.04, 10.16], [5.41, 1.36, 11.02], [3.37, 3.68, 11.01], [0.6, 3.68, 11.61], [2.64, 1.36, 11.61], [4.39, 2.52, 12.48], [0.46, 5.04, 12.48], [4.7, 4.6, 13.34], [4.08, 0.44, 13.34], [2.92, 2.96, 13.95], [0.31, 2.08, 13.95], [3.23, 5.04, 14.81], [1.62, 2.52, 14.81], [1.47, 3.89, 15.67], [1.76, 1.15, 15.67], [4.54, 1.15, 16.28], [4.24, 3.89, 16.28], [2.77, 0.0, 17.15], [4.39, 2.52, 17.15], [3.09, 2.08, 18.01], [0.15, 2.96, 18.01], [1.3, 0.44, 18.62], [1.93, 4.6, 18.62], [1.62, 2.52, 19.48], [3.23, 5.04, 19.48], [5.41, 1.36, 20.36], [3.4, 3.67, 20.34], [0.66, 3.64, 20.98], [2.62, 1.39, 20.97], [4.42, 2.55, 21.84], [0.5, 5.03, 21.82], [4.75, 4.53, 22.65], [4.08, 0.5, 22.67], [2.99, 2.98, 23.34], [0.46, 1.98, 23.59], [4.09, 15.0, 24.03], [1.77, 2.6, 24.35], [1.64, 4.01, 25.15], [2.4, 1.58, 25.5], [1.88, 6.14, 6.87], [2.28, 8.98, 6.85], [3.69, 10.08, 7.9], [2.08, 7.56, 7.66], [0.72, 7.28, 8.6], [3.42, 7.86, 8.61], [4.55, 5.46, 9.3], [-0.41, 9.67, 9.31], [4.85, 7.56, 10.13], [0.92, 10.09, 10.16], [3.1, 6.4, 11.02], [1.06, 8.72, 11.01], [3.83, 8.72, 11.61], [0.32, 6.41, 11.61], [2.08, 7.56, 12.48], [3.69, 10.08, 12.48], [2.39, 9.65, 13.34], [1.76, 5.48, 13.34], [0.61, 8.0, 13.95], [3.55, 7.12, 13.95], [0.92, 10.08, 14.81], [4.85, 7.56, 14.81], [4.7, 8.93, 15.67], [-0.55, 6.2, 15.67], [2.22, 6.2, 16.28], [1.93, 8.93, 16.28], [0.46, 5.04, 17.15], [2.08, 7.56, 17.15], [0.77, 7.12, 18.01], [3.38, 8.0, 18.01], [4.54, 5.48, 18.62], [-0.39, 9.65, 18.62], [4.85, 7.56, 19.48], [0.92, 10.08, 19.48], [3.09, 6.41, 20.33], [1.06, 8.71, 20.33], [3.83, 8.73, 20.96], [0.31, 6.39, 20.95], [2.09, 7.58, 21.82], [3.63, 10.09, 21.82], [2.33, 9.66, 22.67], [1.79, 5.5, 22.67], [0.62, 8.05, 23.24], [3.56, 7.11, 23.27], [3.29, 5.1, 24.12], [-0.63, 7.47, 24.11], [-0.81, 8.75, 25.06], [-0.27, 6.01, 24.69], [-0.44, 11.18, 6.87], [-0.03, 14.02, 6.85], [1.37, 15.12, 7.9], [-0.24, 12.6, 7.66], [3.96, 12.32, 8.6], [1.1, 12.9, 8.61], [2.24, 10.5, 9.3], [2.82, 14.71, 9.31], [2.53, 12.61, 10.13], [5.55, 0.0, 10.16], [0.78, 11.45, 11.02], [-1.26, 13.76, 11.01], [1.52, 13.76, 11.61], [3.55, 11.45, 11.61], [-0.24, 12.61, 12.48], [1.38, 15.13, 12.48], [0.07, 14.69, 13.34], [-0.55, 10.52, 13.34], [3.84, 13.04, 13.95], [1.23, 12.17, 13.95], [-1.4, 15.13, 14.81], [2.53, 12.61, 14.81], [2.39, 13.97, 15.67], [2.68, 11.24, 15.67], [-0.09, 11.24, 16.28], [-0.39, 13.97, 16.28], [3.69, 10.08, 17.15], [-0.24, 12.61, 17.15], [4.0, 12.17, 18.01], [1.06, 13.04, 18.01], [2.22, 10.52, 18.62], [2.85, 14.69, 18.62], [2.53, 12.61, 19.48], [-1.4, 15.13, 19.48], [0.76, 11.45, 20.35], [-1.25, 13.77, 20.36], [1.53, 13.78, 20.95], [3.52, 11.45, 20.93], [-0.26, 12.58, 21.81], [2.77, 0.01, 21.81], [0.11, 14.67, 22.72], [-0.64, 10.56, 22.69], [3.78, 12.95, 23.31], [1.14, 12.23, 23.3], [0.76, 10.07, 24.14], [2.44, 12.6, 24.22], [2.43, 14.07, 24.97], [2.4, 11.16, 25.0], [1.17, 5.57, 37.98], [4.01, 6.14, 37.68], [-0.15, 3.17, 37.15], [2.59, 3.81, 37.14], [3.8, 4.9, 35.3], [1.03, 5.48, 35.18], [2.34, 2.5, 34.6], [5.11, 3.05, 34.44], [0.79, 4.21, 32.74], [3.54, 4.79, 32.59], [4.89, 1.8, 32.0], [2.09, 2.37, 31.85], [3.25, 3.54, 30.07], [0.48, 4.06, 29.94], [3.26, 6.16, 29.36], [4.49, 1.67, 29.22], [0.05, 2.75, 27.46], [2.89, 3.38, 27.23], [0.39, 5.39, 26.56], [3.15, 6.09, 26.69], [2.55, 10.61, 37.98], [-0.16, 11.19, 37.68], [1.23, 8.21, 37.15], [3.98, 8.85, 37.14], [-0.36, 9.94, 35.3], [2.42, 10.52, 35.18], [3.72, 7.54, 34.6], [0.94, 8.1, 34.44], [2.17, 9.26, 32.74], [-0.63, 9.83, 32.59], [0.72, 6.84, 32.0], [3.47, 7.41, 31.85], [-0.8, 8.54, 30.08], [1.96, 9.1, 29.98], [-0.83, 11.19, 29.42], [0.5, 6.71, 29.19], [1.76, 7.89, 27.43], [4.64, 8.54, 27.17], [1.98, 10.62, 26.97], [-0.67, 11.25, 26.68], [5.34, 0.53, 37.98], [2.62, 1.1, 37.68], [2.61, 13.25, 37.15], [-0.19, 13.89, 37.14], [1.02, 14.98, 35.3], [5.2, 0.43, 35.18], [-0.44, 12.58, 34.6], [2.33, 13.14, 34.44], [3.56, 14.3, 32.74], [0.75, 14.87, 32.59], [2.11, 11.88, 32.0], [-0.69, 12.45, 31.85], [0.6, 13.64, 30.2], [3.36, 14.18, 30.01], [1.75, 1.14, 29.35], [1.97, 11.78, 29.36], [3.26, 12.91, 27.65], [0.42, 13.47, 27.57], [4.04, 0.34, 26.79], [1.17, 0.75, 26.61]], "largest_force_eV_per_A": 0.066}, "run_times": ["structure search with the learned potential PET-MAD and D3 (204 atoms): 529 s on 16 vCPUs (Intel Xeon).", "r²SCAN+rVV10 potentials and edges of a bulk crystal in our DFT code (12 atoms): 5 s on 16 vCPUs (AMD EPYC).", "HSE06 band edges of a bulk crystal in our DFT code (12 atoms): 9 s on 16 vCPUs (AMD EPYC).", "r²SCAN+rVV10 relaxation of a slab in our DFT code, 3 runs (60 to 204 atoms): 97 to 778 s each on 16 vCPUs (Intel Xeon).", "r²SCAN+rVV10 single point of a slab in our DFT code, 3 runs (60 to 204 atoms): 47 to 364 s each on 16 vCPUs (Intel Xeon)."]}